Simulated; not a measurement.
{"property": "nucleation of a metal on a surface: a small cluster, flat against heaped", "metal": "Ir", "atoms": 4, "substrate": "Ag(111)", "series": ["Ir clusters on Ag(111), by the number of atoms", "Clusters of 4 atoms on Ag(111), by the metal", "Clusters of 4 Ir atoms, by the substrate"], "slab": "The slab was cut from the bulk crystal, and its lowest 32 atoms are held. Its cell has 64 atoms.", "method": "Plane-wave PAW DFT, with a dipole correction, a 3×3 k-mesh and 0.15 eV of Gaussian smearing, from which the energies are extrapolated to none. r²SCAN+rVV10 (cutoff 570 eV) chose the structures. RPBE (420 eV) and PBEsol (420 eV) relaxed those again wherever they give a value, with no wider search. Each of these has its own lattice constant. In the DFT code each final energy had a search for lower electronic states with collinear spins, which doesn't try every magnetic order. There is no spin–orbit, zero-point or thermal term, and no vibrations were calculated. The free atom is in each method's lowest state, which needn't be the real atom's.", "search": "The learned potentials PET-MAD-S v1.6.0 and PET-OMat-S v1.0.0 (with D3) relaxed 200 random, grown and altered starts, and any that split or came within 4.3 Å of its periodic image was dropped. r²SCAN+rVV10 at 450 eV on a 2×2 k-mesh shifted off Γ began to relax 12 of their low structures, and went on with 6, of which 3 had the full settings. A potential also chose some of the relaxations' steps, but every structure here ends on DFT's own forces (at most 0.06 eV/Å, or 0.08 in the other relaxed methods).", "definitions": "A cluster is heaped if an atom sits on top of others, or stands over 1.2 Å above one and clearly further from the slab, so an upright one counts. Any other is called flat, and can be tilted, puckered or even three-dimensional. Either may be a saddle. One under which a bond of the slab has parted counts apart, as reacted. Reactions, alloying and defects weren't searched for. But for their difference, the energies are of the lower of flat and heaped, and a positive binding is a gain.", "known_errors": "This method missed our own marks against measurements. In r²SCAN+rVV10, dimers' binding on metals had a median error of 47% (0.09 eV; always guessing the measured median gives 34%), too strong in 6 of 14, with the right sign in 10 of 11 changes over 0.1 eV. Lone atoms' binding, nearly all on metals, had a median error of 26% (0.53 eV; always guessing the measured median gives 15%), too strong in 21 of 26, with the right sign in 48 of 62 changes over 0.1 eV. Whether the flat cluster of six is the lower gave the observed wetting in 50 of 59 pairs, and wrongly said 'wets' in 9 and 'does not wet' in 0, while guessing that metals alone are wetted gets 50. No nitride, silica or passivated face was among these. A search of twice the effort from another seed, on 25 random pairs of this sort, ended over 0.1 eV lower for 8 of 129 structures and as much higher for 1 (by at most 1.2 eV, or 11% of that one's binding against free atoms). It found 6 forms that the first hadn't, and missed 3. With a denser mesh (and a metal one layer thicker) or a wider sheet, the binding per atom of 12 clusters of four against free atoms moved by at most 0.09 eV (2%). Heaped less flat moved by at most 0.11 eV (10% of its mean size), but for one case whose new search missed the lowest heap, by 2.0 eV.", "energies_eV": {"heaped less flat, for the whole cluster (positive if flat is lower)": {"r²SCAN+rVV10": 1.54, "RPBE": 1.14, "PBEsol": 1.34}, "binding per atom, against lone adatoms": {"r²SCAN+rVV10": 1.88, "RPBE": 1.77, "PBEsol": 1.96}, "binding of the last atom, against a lone adatom": {"r²SCAN+rVV10": 3.11, "RPBE": 2.88, "PBEsol": 3.15}, "energy per atom over the bulk metal": {"r²SCAN+rVV10": 2.42, "RPBE": 2.16, "PBEsol": 2.55}, "binding per atom, against free atoms": {"r²SCAN+rVV10": 5.16, "RPBE": 4.36, "PBEsol": 5.83}, "binding against two clusters, of 2 and 2 atoms": {"r²SCAN+rVV10": 3.33, "RPBE": 3.01, "PBEsol": 3.48}}, "agreement_on_the_sign": {"heaped less flat, for the whole cluster (positive if flat is lower)": "all 3 methods agree", "binding per atom, against lone adatoms": "all 3 methods agree"}, "structures_in_r²SCAN+rVV10": {"surface_cell_ang": [[11.53, 0.0], [5.77, 9.99]], "flat": {"shape": "planar", "raised_atoms": 0, "distances_between_neighbours_ang": [2.37, 2.38, 2.38, 2.38], "each_atom's_nearest_in_the_slab_ang": ["Ag 2.70, Ag 2.80, Ag 2.87", "Ag 2.70, Ag 2.81, Ag 2.86", "Ag 2.70, Ag 2.81, Ag 2.87", "Ag 2.70, Ag 2.79, Ag 2.87"], "heights_over_the_clean_slab's_highest_atom_but_H_ang": [2.12, 2.12, 2.13, 2.12], "largest_move_of_a_slab_atom_but_H_ang": 0.29, "bader_charge_e": -0.51, "atoms'_Hirshfeld_moments_muB": [1.0, 1.0, 1.0, 1.0], "moment_of_the_cell_muB": 4.1, "work_function_eV": 4.85, "binding_within_the_cluster_lifted_off_and_frozen_eV": 13.34, "binding_of_that_frozen_cluster_to_the_slab_eV": 7.29, "distance_to_its_periodic_image_ang": 8.3, "atoms_from_its_middle_ang": ["Ir -1.63 -0.43 0.00", "Ir 0.44 -1.62 0.00", "Ir 1.62 0.43 0.00", "Ir -0.44 1.63 0.00"], "nearest_slab_atoms_ang": ["Ag -0.75 -1.31 -2.40", "Ag 0.76 1.31 -2.40", "Ag -2.24 1.29 -2.11", "Ag 2.24 -1.29 -2.13", "Ag 0.73 -3.71 -1.94", "Ag -0.73 3.72 -1.94", "Ag -3.58 -1.23 -1.94", "Ag 3.58 1.22 -1.94"]}, "heaped": {"shape": "three-dimensional", "raised_atoms": 1, "distances_between_neighbours_ang": [2.37, 2.38, 2.43, 2.44, 2.53], "each_atom's_nearest_in_the_slab_ang": ["Ag 2.71, Ag 2.72, Ag 2.83", "Ag 2.69, Ag 2.71, Ag 2.79", "Ag 2.66, Ag 2.69, Ag 2.89", "Ag 3.58"], "heights_over_the_clean_slab's_highest_atom_but_H_ang": [2.03, 2.09, 2.03, 3.64], "largest_move_of_a_slab_atom_but_H_ang": 0.28, "bader_charge_e": -0.35, "atoms'_Hirshfeld_moments_muB": [0.6, 0.7, 0.7, 1.0], "moment_of_the_cell_muB": 3.0, "work_function_eV": 4.72, "binding_within_the_cluster_lifted_off_and_frozen_eV": 12.29, "binding_of_that_frozen_cluster_to_the_slab_eV": 6.8, "distance_to_its_periodic_image_ang": 8.0, "atoms_from_its_middle_ang": ["Ir 1.18 0.61 -0.42", "Ir 0.51 -1.72 -0.36", "Ir -1.13 1.38 -0.42", "Ir -0.56 -0.27 1.19"], "nearest_slab_atoms_ang": ["Ag -2.81 1.65 -2.46", "Ag 0.14 -3.39 -2.43", "Ag 0.25 1.76 -2.69", "Ag 1.74 -0.88 -2.63", "Ag -1.33 -0.83 -2.26", "Ag 3.06 1.64 -2.28", "Ag -1.30 4.08 -2.31"]}}, "lone_adatom": {"binding_against_the_free_atom_eV": {"r²SCAN+rVV10": 3.28, "RPBE": 2.59, "PBEsol": 3.86}, "in_r²SCAN+rVV10": {"each_atom's_nearest_in_the_slab_ang": ["Ag 2.62, Ag 2.62, Ag 2.62"], "heights_over_the_clean_slab's_highest_atom_but_H_ang": [1.92], "largest_move_of_a_slab_atom_but_H_ang": 0.1, "bader_charge_e": -0.24, "atoms'_Hirshfeld_moments_muB": [1.7], "moment_of_the_cell_muB": 1.7, "work_function_eV": 4.49}}, "free_atom's_unpaired_electrons": {"r²SCAN+rVV10": 3.0, "RPBE": 3.0, "PBEsol": 3.0}, "bulk_metal_cohesive_energy_eV": {"r²SCAN+rVV10": 7.58, "RPBE": 6.53, "PBEsol": 8.38}, "clean_slab_in_r²SCAN+rVV10": {"work_function_eV": 4.53}, "other_runs": "Those of the lone adatom, the clean slab and the other references are in this pair's record of two atoms, and each smaller cluster's in its own.", "run_times": ["search for a cluster's structures on the learned potential PET-MAD-S v1.6.0 (68 atoms): 310 s on 8 vCPUs (AMD EPYC).", "search for a cluster's structures on the learned potential PET-OMat-S v1.0.0 (68 atoms): 352 s on 8 vCPUs (AMD EPYC).", "r²SCAN+rVV10 points of a first look at a cluster (first steps chosen on PET-MAD-S v1.6.0, corrected to them), in the DFT code, 9 runs (68 atoms): 207 to 890 s each on 8 vCPUs (AMD EPYC, Intel Xeon).", "r²SCAN+rVV10 points of a first look at a cluster (first steps chosen on PET-OMat-S v1.0.0, corrected to them), in the DFT code, 3 runs (68 atoms): 283 to 836 s each on 8 vCPUs (Intel Xeon).", "r²SCAN+rVV10 points that relax a cluster (first steps chosen on PET-MAD-S v1.6.0, corrected to them), in the DFT code (68 atoms): 301 s on 8 vCPUs (AMD EPYC).", "r²SCAN+rVV10 points that relax a cluster (first steps chosen on PET-OMat-S v1.0.0, corrected to them), in the DFT code (68 atoms): 1,162 s on 8 vCPUs (AMD EPYC).", "r²SCAN+rVV10 points that relax a cluster, with the search for lower states (first steps chosen on PET-MAD-S v1.6.0, corrected to them), in the DFT code, 3 runs (68 atoms): 1,148 to 4,168 s each on 16 vCPUs (AMD EPYC, Intel Xeon).", "RPBE points that relax a cluster, with the search for lower states (first steps chosen on PET-MAD-S v1.6.0, corrected to them), in the DFT code, 2 runs (68 atoms): 519 to 1,162 s each on 16 vCPUs (AMD EPYC, Intel Xeon).", "PBEsol points that relax a cluster, with the search for lower states (first steps chosen on PET-MAD-S v1.6.0, corrected to them), in the DFT code, 2 runs (68 atoms): 583 to 1,033 s each on 16 vCPUs (AMD EPYC, Intel Xeon).", "r²SCAN+rVV10 single points of a cluster lifted off its slab, with the search for lower states, in the DFT code, 2 runs (4 atoms): 299 to 453 s each on 8 vCPUs (Intel Xeon)."]}